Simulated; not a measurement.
{"property": "local vibrational modes of a defect", "host": "orthorhombic Si₂N₂O", "formula": "Si2N2O", "defect": "B on a site of Si", "symbol": "B_Si", "charge": "-1", "space_group_of_the_host": "Cmc2_1", "series": ["Local modes of an atom on a site of Si in orthorhombic Si₂N₂O", "Local modes of B_Si in orthorhombic Si₂N₂O, by charge", "Local modes of B_Si(-1) across hosts"], "method": "Every value is calculated by DFT, and not measured, in the plane-wave PAW program VASP 6.6.1, and is in the meta-GGA r²SCAN unless it's under another method's name. The cell has 80 sites, on the lattice of r²SCAN in our DFT code, with one mean-value k-point, a cutoff of 500 eV and the PAW files B_GW, N_GW_new, O_GW_new and Si. Its charge has a uniform background, and its forces no correction for that. Each run began with a rough one in PBEsol, from neutral atoms, whose mismatch in charge can set off a BRMIX warning there. The form and spin that it starts from were the lowest at this charge in HSE06, in a search of many sites, shapes and spins in our DFT code, on an earlier build, in which this charge is stable for some Fermi levels. That leaves out states whose carrier spreads into the host's bands. Such a search misses a lower form in about 4% of cases. r²SCAN relaxed that start, and moved the light atom (B#1) by ±0.02 Å along three axes. The other force constants began as the perfect supercell's in r²SCAN, with guessed springs for new bonds. Those that a local mode needs were then calculated, by further moves along it, until at least 95% of it lay along calculated moves. That analysis is by our own code. To compare methods, the screened hybrid HSE06 and the GGAs PBEsol and RPBE were each set to relax the defect in that cell, and to move it there along the highest of those modes, up to three (only the highest of a degenerate set), allowing for a small change in their shape. All keep that one lattice. Each method's own would change its values. There is no dispersion term, spin–orbit coupling, temperature or zero-point expansion of the lattice.", "lab_check": "For modes of heavier atoms, r²SCAN passed a check against 45 measured lines in semiconductors, with none in an oxide. It found no mode for one. Its harmonic values of the rest were 2.0% off on average and 9% at worst, and its changes between defects in one host were 8% off, with the right sign in 269 of the 270 that were over 3%. HSE06 was about 2% off, and PBEsol and RPBE 3 to 4% too low. Over both H and heavier atoms, 45 isotope shifts were 4.6% off. Most of the measured lines were read in abstracts, reviews and tables, and no mode in a gap of the host's bands was among them.", "known_error": "In 95 defects in oxides, nitrides and other crystals with wide gaps, a cell of about twice this size changed local modes by 0.5% on average and 2.6% at most, but for one that relaxed otherwise. A 2×2×2 k-mesh changed those of about 120 defects by 0.2% on average and 3% at most. Harder PAW files at 950 eV changed 115 defects' modes by 0.5% on average and 7% at most. Moving every atom changed three defects' by at most 0.2%. A mode near a band's edge can count as local in one cell and not in another, and one can be missed if it's weakly localised, above all in a gap, or if it lies mostly on a displaced neighbour. Under 1,000 cm⁻¹ HSE06's values, which come from its forces, are now and then rough. ", "definitions": "A local mode here lies outside the perfect crystal's phonon bands (over 1% above their top, or in a gap and 2.5% clear of them), and has at least 30% of its kinetic energy on the light atoms and their neighbours. The defect's other atoms may have modes of their own, which are given apart, and only where they were calculated and lie over 2% above the bands. The point group is that of the atoms within about 3 Å of the defect, to 0.05 Å. Modes that it makes degenerate are given as one, at their mean, since the cell's shape and its k-points can split them, and can lower the point group too. Wavenumbers are harmonic unless they're called anharmonic, and are for each element's commonest isotope. Whether a mode shows in infrared absorption or Raman scattering isn't calculated. A light atom's force constants and own wavenumbers are with every other atom held, along its three principal axes, and aren't lines of a spectrum. Its quartiles are those of the wavenumbers among which its kinetic energy along that axis is shared once all atoms move. Inside the host's bands these are rough, since they rest mostly on the perfect crystal's force constants, and are no sharp lines. A small v is a vacancy.", "notes": ["PBEsol has no value for a mode that may mix strongly with others in that method, or that it found unstable."], "structure_in_r²SCAN": {"shape": "One B lies on a 4-fold site of Si, with 1 O at 1.49 Å and 3 N at 1.60 to 1.61 Å.", "point_group": "C1", "atoms_Å": {"B#1": "0.000 0.000 0.000", "O#2": "-1.445 -0.270 0.222", "N#3": "0.329 0.114 -1.558", "N#4": "0.371 1.393 0.713", "N#5": "0.839 -1.184 0.703", "Si#6": "-0.028 1.590 2.364", "Si#7": "1.227 -1.095 -2.366", "Si#8": "1.222 -2.705 0.009", "Si#9": "1.230 -1.098 2.363"}, "largest_force_left_eV/Å": 0.006}, "electrons_in_r²SCAN": {"net_spin_μB": 0, "least_gap_within_one_spin_at_the_k_point_eV": 5.82, "energies_of_other_net_spins_above_it_unrelaxed_eV": {"2 μB": 5.93}}, "top_of_the_host's_phonon_bands_in_r²SCAN": "1209 cm⁻¹, from the force constants of a perfect cell of 160 sites. Those lack the long-range field of the longest longitudinal optical waves, which may lie higher, or in a gap. Without that field a gap among the optical bands can also close, and a mode in it then isn't listed.", "local_modes": [{"r²SCAN_wavenumber_cm⁻¹": 838, "degeneracy": 1, "lies": "in the gap between the host's phonon bands, from 768 to 890 cm⁻¹", "motion": "It's mostly a motion of other atoms, with under a tenth of its kinetic energy on B#1.", "shares_of_its_kinetic_energy": {"N#5": 0.34, "N#4": 0.17, "N#3": 0.1, "Si#8": 0.08, "Si#9": 0.07, "Si#6": 0.04}, "moves_for_a_longest_of_1": {"B#1": "0.00 0.09 -0.08", "O#2": "-0.01 0.10 -0.04", "N#3": "-0.10 -0.21 0.51", "N#4": "-0.24 -0.55 -0.38", "N#5": "0.53 -0.74 0.42", "Si#6": "-0.01 0.06 0.24", "Si#7": "0.05 -0.05 -0.06", "Si#8": "-0.15 0.32 0.05", "Si#9": "-0.14 0.09 -0.29"}, "changes_of_bonds_with_those_moves": {"B#1–N#3": -0.61, "B#1–N#4": -0.75, "B#1–N#5": 1.1}, "by_method_cm⁻¹": {"r²SCAN": 838, "HSE06": 853, "PBEsol": 844, "RPBE": 832, "r²SCAN on a shifted 2×2×2 k-mesh": 838}, "methods'_range_as_%_of_their_mean": 2.4}, {"r²SCAN_wavenumber_cm⁻¹": 829, "degeneracy": 1, "lies": "in the gap between the host's phonon bands, from 768 to 890 cm⁻¹", "motion": "It's mostly a motion of other atoms, with under a tenth of its kinetic energy on B#1.", "shares_of_its_kinetic_energy": {"N#3": 0.36, "N#4": 0.22, "B#1": 0.09, "Si#7": 0.06, "Si#6": 0.05}, "moves_for_a_longest_of_1": {"B#1": "-0.16 -0.04 0.52", "O#2": "0.04 0.07 0.05", "N#3": "0.35 0.17 -0.92", "N#4": "-0.19 -0.62 -0.41", "N#5": "-0.01 0.03 -0.09", "Si#6": "-0.04 0.09 0.23", "Si#7": "-0.16 0.12 0.22"}, "changes_of_bonds_with_those_moves": {"B#1–O#2": -0.29, "B#1–N#3": 1.53, "B#1–N#4": -0.92, "B#1–N#5": -0.24}, "isotopes_in_r²SCAN": [{"change": "¹⁰B in place of ¹¹B at B#1", "wavenumber_cm⁻¹": 835, "shift_cm⁻¹": 5.5}], "by_method_cm⁻¹": {"r²SCAN": 829, "HSE06": 848, "PBEsol": 850, "RPBE": 836, "r²SCAN on a shifted 2×2×2 k-mesh": 830}, "methods'_range_as_%_of_their_mean": 2.5}, {"r²SCAN_wavenumber_cm⁻¹": 788, "degeneracy": 1, "lies": "in the gap between the host's phonon bands, from 768 to 890 cm⁻¹, but so near them that the longest longitudinal optical waves, which the cell lacks, may reach it", "shares_of_its_kinetic_energy": {"B#1": 0.49, "Si#6": 0.07, "Si#7": 0.07, "Si#9": 0.02, "O#2": 0.02}, "moves_for_a_longest_of_1": {"B#1": "-0.57 -0.01 0.82", "O#2": "0.05 0.05 -0.16", "N#3": "-0.04 0.04 0.05", "N#4": "0.01 0.01 0.17", "N#5": "0.12 0.06 0.06", "Si#6": "0.04 -0.09 -0.22", "Si#7": "0.13 -0.17 -0.10", "Si#8": "0.00 -0.04 -0.06", "Si#9": "-0.08 0.03 -0.11"}, "changes_of_bonds_with_those_moves": {"B#1–O#2": -0.76, "B#1–N#3": 0.86, "B#1–N#4": -0.14}, "isotopes_in_r²SCAN": [{"change": "¹⁰B in place of ¹¹B at B#1", "wavenumber_cm⁻¹": 805, "shift_cm⁻¹": 17.0}], "by_method_cm⁻¹": {"r²SCAN": 788, "HSE06": 799, "RPBE": 780, "r²SCAN on a shifted 2×2×2 k-mesh": 789}, "methods'_range_as_%_of_their_mean": 2.5}], "light_atoms_in_r²SCAN": [{"atom": "B#1", "neighbours_Å": {"O#2": 1.487, "N#3": 1.597, "N#4": 1.608, "N#5": 1.613}, "principal_axes": [{"axis": "-0.46 -0.01 0.89", "force_constant_eV/Å²": 23.5, "own_wavenumber_cm⁻¹": 761, "quartiles_cm⁻¹": [690, 790, 790]}, {"axis": "-0.87 -0.16 -0.46", "force_constant_eV/Å²": 21.2, "own_wavenumber_cm⁻¹": 723, "quartiles_cm⁻¹": [660, 780, 780]}, {"axis": "-0.15 0.99 -0.06", "force_constant_eV/Å²": 20.4, "own_wavenumber_cm⁻¹": 710, "quartiles_cm⁻¹": [590, 760, 760]}]}], "bonds_by_method_Å": {"B#1–O#2": {"r²SCAN": 1.487, "HSE06": 1.484, "PBEsol": 1.483, "RPBE": 1.493, "r²SCAN on a shifted 2×2×2 k-mesh": 1.487}}, "host_crystal": {"primitive_cell_Å": ["0.0000 0.0000 4.8559", "4.4423 2.7505 0.0000", "-4.4423 2.7505 0.0000"], "supercell_matrices": {"80 sites": [[0, 2, 0], [1, -1, -2], [-2, 1, 0]]}}, "run_times": ["r²SCAN relaxation, force constants and local modes, in VASP, in the small cell (80 atoms): 3,642 s on 16 vCPUs (AMD EPYC).", "HSE06 relaxation and displacements, in VASP, in the small cell (80 atoms): 972 s on 32 vCPUs (AMD EPYC).", "PBEsol relaxation and displacements, in VASP, in the small cell (80 atoms): 301 s on 16 vCPUs (AMD EPYC).", "RPBE relaxation and displacements, in VASP, in the small cell (80 atoms): 1,196 s on 16 vCPUs (AMD EPYC).", "r²SCAN relaxation and displacements, in VASP, in the small cell, on a 2×2×2 k-mesh (80 atoms): 1,931 s on 16 vCPUs (Intel Xeon).", "r²SCAN single point at another spin, in VASP, in the small cell (80 atoms): 187 s on 16 vCPUs (AMD EPYC)."]}